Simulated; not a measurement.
{"property": "cleavage", "host": "Al2O3", "host_structure": "corundum-type", "plane": "(0 1 -1 2)", "series": ["The cleavage of corundum-type Al2O3", "The cleavage of corundum-type crystals on (0 1 -1 2)"], "definition": "The work of separation is the energy to part the crystal at a cut, per unit area, and so is the sum of the two new faces' energies. The rigid one moves the two sides apart with no atom relaxed, and the traction is its slope with the opening. The cut is the one with the lowest relaxed work that was found in the plane's own cell, and the lowest work also counts any wider cell that was searched. Griffith's toughness is the stress intensity at which a sharp mode-I crack on this plane releases the lowest work, by anisotropic elasticity in plane strain. It is given as a range over the directions of the crack's front. It leaves out lattice trapping and plastic flow, so a ductile metal's real toughness is far higher. The z axis is the plane's normal, so a slab's upper face is (0 1 -1 2).", "method": "r²SCAN in VASP 6.6.1 (a patched build), on 50 atoms that are 17.4 Å thick, in a cell of 4.76 × 5.13 Å, with about 12.5 Å of vacuum once they're apart. The learned potential PET-MAD ranked 21 cuts of the plane's own cell, and searched the lowest for other forms, in 72 relaxations from shakes and bursts of heat. It searched 3 doubled cells likewise, for reconstructions and stepped cuts, in 2986 more. r²SCAN then relaxed the starts that are listed, and every value and structure here is DFT's. No atom was added or removed, and a reconstruction of a longer period would be missed. Forms in which N or O pairs as in a molecule were left out, where there was any other. Proposed forms in which a layer peels off were left out, since in a metastable crystal they begin another phase. So were clean faces on which the search's heat or hard shakes had put an atom on another element's site, or sunk one metal below another, which takes diffusion. The slab's middle, with 10 of its atoms, was held as in the crystal. The rest was relaxed on 9 k-points, and the energy is on 25 k-points, with Gaussian smearing of 0.07 eV and, where its faces differ, a dipole correction. A relaxation had that only if the slab has a gap and its two vacuum levels differ by over 1 eV. The closed cell has the same points in the plane, and its cut was opened by lengthening its third vector. All values are from plane waves to 600 eV and the PAW datasets Al and O_GW_new. Stresses were corrected for the basis's Pulay stress. Moments, parallel on each face, were tried on the atoms that lose bonds, in the rigid cut and in any low slab with a gap under 0.6 eV. A magnetic state is given if it's over 4 meV lower, so where moments are just setting in, a traction can be too high by a few per cent of the peak. PBEsol and r²SCAN+rVV10 repeated the key energies, and the traction at r²SCAN's peak, as single points on its structures, strained to their own lattices, but for r²SCAN+rVV10, which is on r²SCAN's. HSE06 repeated the relaxed work on the unstrained structures and 12 k-points, with r²SCAN's change to the finer mesh added. The other functionals had the starting moments of r²SCAN's magnetic states, and tried no others. Bader's charges are from critic2. Neighbours are listed out to 2.26 Å, or to 1.22 times the nearest one's distance if that is more, and gaps are those on the k-mesh. There is no spin–orbit coupling, zero-point motion or temperature.", "known_errors": "On the cases calculated so far, the main method missed its check against published measurements, most of them taken from abstracts or at second hand: Griffith's toughness was off by 31% (0.18 MPa√m) at the median of 37 measured planes of brittle crystals, and too low in 25, and the order was right in 92% of the pairs whose measurements differ by over 30%. The plane of lowest toughness was one that is seen to cleave most readily in 36 of 47 crystals. In a sample of planes, a finer k-mesh or a thicker slab moved the work by under 1%, but by 3% where a face reconstructs deeply. Single points in a second code, our DFT code, on the same structures gave most works within 2%, and all within about 4%. With dispersion a slab still attracts its images: twice the vacuum raised such functionals' works by up to 0.013 J/m², which is 3% of a layered crystal's. A harder search of the wider cells was then added wherever a wider form competes, except in metallic elements, but such a plane may have a still lower one. The traction is that of the cut of the lowest rigid work, and on the learned potential another cut's peak is over 10% lower in 4% of planes.", "rigid_work_of_separation_J_per_m2": {"r2SCAN": 5.02, "PBEsol": 4.67, "r2SCAN+rVV10": 5.47}, "relaxed_work_of_separation_J_per_m2": {"r2SCAN": 3.9, "PBEsol": 3.65, "r2SCAN+rVV10": 4.37, "HSE06": 3.59}, "agreement_on_the_lowest_work": "The methods span 0.78 J/m², or 20% of their mean size.", "peak_traction_GPa": {"r2SCAN": 43.1, "PBEsol": 40.2, "r2SCAN+rVV10": 44.4}, "agreement_on_the_traction": "The methods span 4.2 GPa, or 10% of their mean size.", "opening_at_the_peak_r2SCAN_ang": 0.41, "Griffith_toughness_r2SCAN_MPa_sqrt_m": [1.29, 1.3], "stiffness_along_the_normal_r2SCAN_GPa": 447, "cut": {"bonds_broken_in_the_cell": "4 Al–O of 1.86 Å", "outermost_atoms": "2 O on both faces", "gap_between_its_atomic_planes_ang": 1.35, "bonds_broken_per_nm2": 16.4, "rigid_work_per_broken_bond_r2SCAN_eV": 1.91}, "perfect_crystal_r2SCAN": {"space_group": "R-3c (167)", "conventional_cell_to_which_the_indices_refer": {"a_ang": 4.755, "c_ang": 12.986, "gamma": 120.0}, "gap_eV": 7.19, "atoms": [{"element": "O", "neighbours_ang": "2 Al at 1.855, 2 Al at 1.967", "bader_charge_e": -1.68}, {"element": "Al", "neighbours_ang": "3 O at 1.855, 3 O at 1.967", "bader_charge_e": 2.52}]}, "rigid_opening_r2SCAN": {"columns": ["opening_ang", "energy_J_per_m2", "traction_GPa", "gap_eV"], "rows": ["0 | 0.0 | -0.04 | 7.19", "0.15 | 0.253 | 29.7 | 7.04", "0.3 | 0.801 | 41.2 | 6.71", "0.41 | 1.268 | 43.1 | 6.37", "0.45 | 1.44 | 42.9 | 6.24", "0.6 | 2.064 | 39.8 | 5.75", "0.8 | 2.792 | 32.8 | 5.15", "1.05 | 3.495 | 23.7 | 4.52", "1.4 | 4.142 | 14.2 | 3.9", "1.9 | 4.627 | 6.41 | 3.4", "2.6 | 4.897 | 2.13 | 3.16", "3.6 | 5.001 | 0.44 | 3.2", "apart | 5.02 | – | 3.48"]}, "starts_on_the_coarser_mesh_r2SCAN": [{"start": "the rigid cut", "work_J_per_m2": 3.9, "ended": "as the one given"}, {"start": "a shake of the best", "work_J_per_m2": 3.9}], "relaxed_slab_r2SCAN": {"slab_gap_eV": 4.92, "ionisation_energy_of_the_highest_filled_level_which_may_be_a_surface_state_eV": 6.56, "outermost_atoms_of_either_face": [{"element": "O", "depth_ang": 0.0, "moved_outwards_ang": -0.05, "moved_sideways_ang": 0.11, "neighbours_ang": "1 Al at 1.773, 1 Al at 1.830, 1 Al at 1.930", "bader_charge_e": -1.64}, {"element": "Al", "depth_ang": 0.41, "moved_outwards_ang": -0.1, "moved_sideways_ang": 0.14, "neighbours_ang": "1 O at 1.773, 1 O at 1.830, 1 O at 1.869, 1 O at 1.892, 1 O at 1.981", "bader_charge_e": 2.5}, {"element": "O", "depth_ang": 0.91, "moved_outwards_ang": 0.11, "moved_sideways_ang": 0.01, "neighbours_ang": "1 Al at 1.874, 1 Al at 1.892, 2 Al at 1.977", "bader_charge_e": -1.68}, {"element": "Al", "depth_ang": 1.68, "moved_outwards_ang": 0.05, "moved_sideways_ang": 0.02, "neighbours_ang": "3 O at 1.873, 1 O at 1.930, 1 O at 1.973, 1 O at 2.020", "bader_charge_e": 2.51}, {"element": "O", "depth_ang": 2.13, "moved_outwards_ang": -0.05, "moved_sideways_ang": 0.03, "neighbours_ang": "1 Al at 1.823, 2 Al at 1.871, 1 Al at 2.020", "bader_charge_e": -1.68}], "structure": {"cell_ang": [[4.755, 0.0, 0.0], [0.0, 5.126, 0.0], [0.0, 0.0, 28.5]], "atoms_ang": ["O -1.609 6.236 6.297", "O -0.769 3.673 6.297", "Al 2.511 -0.557 6.703", "Al -0.134 7.132 6.703", "O 0.932 5.653 7.209", "O 1.446 3.090 7.209", "Al 2.363 1.648 7.977", "Al 0.015 9.336 7.977", "O 3.111 4.953 8.431", "O 4.022 2.390 8.431", "O 0.733 4.129 9.702", "O 1.644 1.566 9.702", "Al 4.759 -2.788 10.098", "Al 2.374 4.900 10.098", "O 3.302 3.458 10.809", "O 3.831 0.895 10.809", "Al 4.750 -0.552 11.499", "Al 2.383 7.137 11.499", "O 5.489 2.784 11.854", "O 6.399 0.221 11.854", "O 3.106 1.925 13.205", "O 4.027 -0.638 13.205", "Al 7.133 -4.993 13.562", "Al 4.755 2.696 13.562", "O 5.677 1.250 14.271", "O 6.212 -1.313 14.271", "Al 7.133 -2.760 14.979", "Al 4.755 4.929 14.979", "O 7.861 0.574 15.336", "O 8.783 -1.989 15.336", "O 5.489 -0.284 16.688", "O 6.399 -2.847 16.688", "Al 9.505 -7.200 17.043", "Al 7.139 0.489 17.043", "O 8.057 -0.958 17.732", "O 8.587 -3.521 17.732", "Al 9.514 -4.964 18.444", "Al 7.130 2.725 18.444", "O 10.244 -1.629 18.840", "O 11.155 -4.192 18.840", "O 7.866 -2.453 20.110", "O 8.778 -5.016 20.110", "Al 11.874 -9.400 20.564", "Al 9.525 -1.711 20.564", "O 10.443 -3.153 21.332", "O 10.957 -5.716 21.332", "Al 12.022 -7.195 21.838", "Al 9.377 0.493 21.838", "O 12.657 -3.737 22.244", "O 13.497 -6.300 22.244"]}}, "run_times": ["r²SCAN relaxation of the crystal, in VASP (10 atoms): 215 s on 32 vCPUs (Intel Xeon).", "a search of cuts and their faces on the learned potential PET-MAD (50 atoms): 390 s on 16 vCPUs (AMD EPYC).", "r²SCAN relaxation of a slab, in VASP (50 atoms): 765 s on 32 vCPUs (AMD EPYC).", "r²SCAN relaxation of a slab, from a shake, in VASP (50 atoms): 1,018 s on 32 vCPUs (AMD EPYC).", "r²SCAN single point of the closed cell, in VASP, 2 runs (50 atoms): 92 to 165 s each on 32 vCPUs (Intel Xeon).", "r²SCAN single point of a slab, in VASP, 3 runs (50 atoms): 238 to 660 s each on 32 vCPUs (AMD EPYC).", "r²SCAN single point of a partly opened cut, in VASP, 11 runs (50 atoms): 143 to 316 s each on 32 vCPUs (AMD EPYC, Intel Xeon).", "PBEsol relaxation of the crystal, in VASP (10 atoms): 32 s on 32 vCPUs (AMD EPYC).", "PBEsol single point of the closed cell, in VASP (50 atoms): 90 s on 32 vCPUs (AMD EPYC).", "PBEsol single point of a slab, in VASP, 2 runs (50 atoms): 229 to 235 s each on 32 vCPUs (AMD EPYC).", "PBEsol single point of a partly opened cut, in VASP (50 atoms): 121 s on 32 vCPUs (AMD EPYC).", "r²SCAN+rVV10 single point of the closed cell, in VASP (50 atoms): 159 s on 32 vCPUs (AMD EPYC).", "r²SCAN+rVV10 single point of a slab, in VASP, 2 runs (50 atoms): 470 to 570 s each on 32 vCPUs (AMD EPYC).", "r²SCAN+rVV10 single point of a partly opened cut, in VASP (50 atoms): 187 s on 32 vCPUs (Intel Xeon).", "HSE06 single point of the closed cell, in VASP (50 atoms): 3,148 s on 32 vCPUs (AMD EPYC).", "HSE06 single point of a slab, in VASP (50 atoms): 3,277 s on 32 vCPUs (AMD EPYC).", "a search of faces in a wider cell on the learned potential PET-MAD, 6 runs (100 atoms): 2,503 to 8,336 s each on 16 vCPUs (AMD EPYC).", "r²SCAN phonons and stiffness of the unstrained crystal, in VASP (20 atoms): 1,022 s on 32 vCPUs (AMD EPYC)."]}